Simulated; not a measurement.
{"formula": "FrPb2F5", "space_group": "I4/mmm", "property": "Bader charges", "method": {"name": "r²SCAN+rVV10, with Bader's analysis of the density", "program": "our DFT code", "known_error": "In our tests on over 100 crystals, our DFT code's and VASP's mean charges of an element differed by 0.01 e in the median, and by about 0.3 e at most, in perchlorates, where our DFT code's match a calculation with all the electrons."}, "notes": ["A Bader charge is not an oxidation state: in a salt it's usually smaller, and in an alloy it also counts how the atoms share the space.", "Our own script averages the atoms' charges, and gives any maximum of the density on a bond between two like atoms of a non-metal or metalloid to those atoms.", "The values leave out spin–orbit coupling.", "The remaining notes are on the crystal's structure and ground state.", "Nearly all the compounds of Fr from which the hull is built are copies of like elements' compounds, so a missing competing phase is likelier than usual.", "Without spin–orbit coupling, the gap in r²SCAN+rVV10 of a halide of Tl or Pb is typically about 10% too narrow.", "With spin–orbit coupling a gap in r²SCAN+rVV10 is usually too narrow, so it needn't be nearer the real one than the gap without."], "structure": {"cell": {"a": 4.732, "c": 13.626}, "sites": [["Fr", "2a", 0, 0, 0], ["Pb", "4e", 0, 0, 0.3286], ["F", "2b", 0, 0, 0.5], ["F", "8g", 0, 0.5, 0.1432]], "relaxed_in": "r²SCAN+rVV10", "starting_structure": "a guess, made by putting other elements into another crystal's structure, with its cell estimated from like compounds, by learned potentials and a fit to DFT's volumes"}, "values": {"mean_charges_e": {"Fr": 0.93, "Pb": 1.56, "F": -0.81}, "mean_basin_volumes_Å3": {"Fr": 33.7, "Pb": 22.3, "F": 14.8}}, "ground_state": {"method": "r²SCAN+rVV10", "program": "our DFT code", "energy_above_hull_meV_per_atom": 25, "magnetic_order": "none"}, "run_times": {"this_property": ["Our DFT code, r²SCAN+rVV10 single point with Bader charges (8 atoms, 243 k-points): 21 s on 4 vCPUs (Intel Xeon)."]}}